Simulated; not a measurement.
{"series": "Diffusion of Mo in place of Co, with one Co vacancy, along grain boundaries of CoAl (CsCl type)", "what_changes": "the boundary", "about": "These values are gathered from the members' own records, and the series may have further members that aren't given here. A pair of members is compared in the methods that have both. The methods disagree on it if two put it in opposite orders, each by more than any stated margin, and it's otherwise too close to tell if one is within that margin. Signs are counted likewise. A percentage is null where the mean size is within the margin. Agreement between methods doesn't show that they're right.", "quantities": [{"quantity": "migration barrier in the easiest direction, in eV", "methods_and_checks": ["Each migration barrier counts from the lowest state in its own cell, so a boundary that binds the mover can have a higher one than the crystal and still carry more. A migration barrier leaves out the cost of forming the defect. Antisites weren't sought beside a guest, while one of the host's own defects stands for any small group that was found with that atom less or more. Too few measurements could be compared to pass or fail our migration barriers in conducting compounds. The mean error of r²SCAN was 1.56 eV for 3 loosely measured activation energies of guests in films of TiN (205% of their size, with all of ours too high). Such measurements disagree widely, and a film may have open gaps between its grains."], "members": [{"member": "Σ3 (112)[1-10] symmetric tilt boundary"}, {"member": "Σ5 (310)[001] symmetric tilt boundary"}]}, {"quantity": "segregation energy of the lowest state, in eV (negative where it's bound)", "methods_and_checks": ["Each migration barrier counts from the lowest state in its own cell, so a boundary that binds the mover can have a higher one than the crystal and still carry more. A migration barrier leaves out the cost of forming the defect. Antisites weren't sought beside a guest, while one of the host's own defects stands for any small group that was found with that atom less or more. Too few measurements could be compared to pass or fail our migration barriers in conducting compounds. The mean error of r²SCAN was 1.56 eV for 3 loosely measured activation energies of guests in films of TiN (205% of their size, with all of ours too high). Such measurements disagree widely, and a film may have open gaps between its grains."], "members": [{"member": "Σ3 (112)[1-10] symmetric tilt boundary"}, {"member": "Σ5 (310)[001] symmetric tilt boundary"}]}, {"quantity": "migration barrier in the easiest direction less the perfect crystal's, in eV", "methods_and_checks": ["Each migration barrier counts from the lowest state in its own cell, so a boundary that binds the mover can have a higher one than the crystal and still carry more. A migration barrier leaves out the cost of forming the defect. Antisites weren't sought beside a guest, while one of the host's own defects stands for any small group that was found with that atom less or more. Too few measurements could be compared to pass or fail our migration barriers in conducting compounds. The mean error of r²SCAN was 1.56 eV for 3 loosely measured activation energies of guests in films of TiN (205% of their size, with all of ours too high). Such measurements disagree widely, and a film may have open gaps between its grains."], "members": [{"member": "Σ3 (112)[1-10] symmetric tilt boundary"}, {"member": "Σ5 (310)[001] symmetric tilt boundary"}]}, {"quantity": "activation energy of that mover's dilute flux in the easiest direction less the perfect crystal's, in eV (with the segregation energy counted)", "methods_and_checks": ["Each migration barrier counts from the lowest state in its own cell, so a boundary that binds the mover can have a higher one than the crystal and still carry more. A migration barrier leaves out the cost of forming the defect. Antisites weren't sought beside a guest, while one of the host's own defects stands for any small group that was found with that atom less or more. Too few measurements could be compared to pass or fail our migration barriers in conducting compounds. The mean error of r²SCAN was 1.56 eV for 3 loosely measured activation energies of guests in films of TiN (205% of their size, with all of ours too high). Such measurements disagree widely, and a film may have open gaps between its grains."], "members": [{"member": "Σ3 (112)[1-10] symmetric tilt boundary"}, {"member": "Σ5 (310)[001] symmetric tilt boundary"}]}]}